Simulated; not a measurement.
{"material": "P-3m1 HfS₂(0001) on P-4m2 HgCdTe₂(100) [zincblende (110)]", "family": "junctions of semiconductors and insulators", "design": {"substrate": "HgCdTe2", "film": "HfS2", "fit": 1}, "method": "One abrupt interface between two stoichiometric slabs in vacuum, at 0 K, with the film strained to the substrate. Indices are on the axes of each space group's standard setting. Each crystal was relaxed beforehand in r²SCAN+rVV10 in VASP. The learned potential PET-MAD ranked its faces and endings, and with D3 chose the arrangement, and but for magnetic metals and some other magnets set the film's thinning and inner displacements and each slab's far face, which DFT holds as they are. r²SCAN+rVV10 in our DFT code (PAW, 480 eV, dipole correction) relaxed up to 6 Å on each side of the interface, and the same atoms of each slab alone, for up to three pairs of endings. The values are those of the pair with the highest work of separation less the cost of its two cuts, which is the potential's less what the bare slabs gain in DFT. Band edges are those of the unstrained bulk crystals in HSE06, plus any spin–orbit shift from r²SCAN in VASP, lined up by the atoms' potentials in each slab's middle, and followed to the interface along any field there.", "check_against_measurements": {"summary": "The valence offsets were compared with published measurements on 103 pairs, whatever face was measured, and the conduction offsets on 40, many of them derived from measured gaps. They were 0.91 and 0.93 eV off (root mean square). Half of the valence offsets were within 0.38 eV, but 19 missed by over 1 eV, and the worst by 3.9 eV. Sorted afterwards, those with a face that is said to be made neutral by a partly filled plane, or with a warning of a field, did no better than predicting no change, and those with a gap of over 6 eV were about 1.2 eV off. The work and the dipole are unchecked. About a fifth of the library was added after this comparison: most of its magnets, ordered alloys and semimetals, every crystal of over 24 atoms, and those with Pr, Nd or a noble gas.", "properties": {"valence offset": {"bar": "missed, with a mean error in a change of 0.92 eV, against a bar of 0.35 and 1.76 for predicting no change", "least_change_taken_as_resolved": "0.95 eV"}, "conduction offset": {"bar": "missed, with a mean error in a change of 0.70 eV, against a bar of 0.35 and 1.42 for predicting no change", "least_change_taken_as_resolved": "0.95 eV"}}}, "warnings": ["Spin–orbit coupling may close or invert HgCdTe₂'s gap, which these edges don't allow for, so they may be out by a few tenths of an eV.", "Under this face, HgCdTe₂'s ordered cell has planes with unlike shares of Hg and Cd, where a random alloy's are alike. So its bare levels and the values belong to this ordering and ending, and needn't be the alloy's.", "HgCdTe₂ is a small ordered cell, which stands for a crystal whose mixed atoms are usually disordered. Its gap and band edges may differ from a random one's by a few tenths of an eV.", "Nothing tests how far the two crystals would react in time, or whether this interface could be grown. Other faces, endings or oxygen contents can give very different values."], "substrate": {"formula": "HgCdTe2", "space_group": "P-4m2", "lattice_lengths_A": [4.609, 4.609, 6.555], "face": "(100)", "cells_in_the_ending": 1, "outer_planes_before_relaxing": "CdTe, HgTe at 2.3 Å", "on_the_relaxed_bare_face": "each element's outermost atom lies at a depth of 0.0 Å for Te, 0.8 Å for Cd and 2.4 Å for Hg", "hse06_gap_eV": 0.43, "r2scan_rvv10_gap_without_spin_orbit_coupling_eV": 0.29, "spin_orbit_coupling_included": true, "bare_ionisation_energy_eV": 5.1, "bare_electron_affinity_eV": 4.67}, "film": {"formula": "HfS2", "space_group": "P-3m1", "lattice_lengths_A": [3.63, 3.63, 5.885], "face": "(0001)", "cells_in_the_ending": 1, "outer_planes_before_relaxing": "S, Hf at 1.4 Å, S at 2.9 Å", "on_the_relaxed_bare_face": "each element's outermost atom lies at a depth of 0.0 Å for S and 1.4 Å for Hf", "note": "The lattice lengths are the unstrained crystal's, and the bare levels the strained film's.", "hse06_gap_eV": 1.85, "r2scan_rvv10_gap_without_spin_orbit_coupling_eV": 1.33, "spin_orbit_coupling_included": true, "bare_ionisation_energy_eV": 6.8, "bare_electron_affinity_eV": 4.96}, "fit": "8 cells of HfS₂(0001) on 3 of HgCdTe₂(100), with [1-100] along [001], in 90.6 Å² and 156 atoms; the film is strained by +4.3% and −4.8% in the plane and +0.7% along its normal", "values": {"valence_offset_eV": -1.52, "conduction_offset_eV": -0.11, "work_of_separation_J_per_m2": 0.2, "shortest_distance_across_A": 3.54, "interface_dipole_eV": 0.18, "alignment": "between types I and II, as the two conduction edges are nearly level"}, "standard_errors": {"valence_offset_eV": 0.05, "conduction_offset_eV": 0.05}, "definitions": {"valence_offset_eV": "The film's valence edge less the substrate's.", "conduction_offset_eV": "The film's conduction edge less the substrate's.", "work_of_separation_J_per_m2": "The energy to part the interface into two relaxed slabs, with the film still strained.", "shortest_distance_across_A": "The shortest distance between an atom of the substrate and one of the film.", "interface_dipole_eV": "How far joining raises the film's levels against the substrate's, from where a common vacuum level puts them.", "standard_errors": "Rough allowances for tied endings, a field in a slab, charge in r²SCAN's bands or a semimetal's gap on the k-mesh. They aren't statistical, and leave out the method's own error."}, "search": ["the learned potential PET-MAD, with D3's dispersion, relaxed 32 placings of 2 pairs of endings, and has a work of separation of 0.23 J/m² for this one", "HgCdTe₂ ends, before relaxing and in one cell of its face, in CdTe, HgTe at 2.3 Å", "HfS₂ ends, before relaxing and in one cell of its face, in S, Hf at 1.4 Å, S at 2.9 Å", "HgCdTe₂'s indices are on its ordered cell's axes, and its (100) is the (110) face of its parent zincblende"], "other_endings": ["in the same DFT with HgCdTe₂ ending in HgTe, CdTe at 2.3 Å, which ranks 0.00 J/m² behind: valence offset −1.41 eV, conduction offset +0.00 eV, dipole +0.18 eV and work of separation 0.20 J/m², with a bare ionisation energy of 5.21 eV for HgCdTe₂ and S–Te nearest across (its joined cell's furthest atom, of Hg, moved 0.75 Å)", "another pair of endings ties with the first, in this ranking or in the potential's alone, so its values could have come first"], "bonding": "shortest distance across 3.54 Å (S–Te, the film's atom first); contacts within 1.17 times their covalent radii and 0.7 Å of both atoms' shortest: none", "structure": {"cell_A": [[0.0, 6.555, 0.0], [-13.827, 0.0, 0.0], [0.0, 0.0, 60.48]], "symbols": "Hg Te Cd Te Hg Te Cd Te Hg Te Cd Te Hg Te Cd Te Hg Te Cd Te Hg Te Cd Te Hg Te Cd Te Hg Te Cd Te Hg Te Cd Te Hg Te Cd Te Hg Te Cd Te Hg Te Cd Te Hg Te Cd Te Hg Te Cd Te Hg Te Cd Te S Hf S S Hf S S Hf S S Hf S S Hf S S Hf S S Hf S S Hf S S Hf S S Hf S S Hf S S Hf S S Hf S S Hf S S Hf S S Hf S S Hf S S Hf S S Hf S S Hf S S Hf S S Hf S S Hf S S Hf S S Hf S S Hf S S Hf S S Hf S S Hf S S Hf S S Hf S S Hf S", "substrate_atoms": 60, "positions_from_the_learned_potential_A": [[-9.22, 6.11, 8.63], [-6.92, 4.78, 7.83], [-6.91, 3.36, 10.27], [-9.22, 1.7, 10.38], [-9.22, 0.0, 12.66], [-6.91, 4.91, 12.66], [-6.91, 3.28, 14.96], [-9.22, 1.65, 14.96], [-9.22, 0.0, 17.26], [-6.91, 4.91, 17.26], [-6.91, 3.28, 19.57], [-9.22, 1.65, 19.57], [-9.22, 0.0, 21.87], [-6.91, 4.91, 21.87], [-6.91, 3.28, 24.18], [-9.22, 1.65, 24.18], [-9.24, 0.1, 26.6], [-6.91, 4.99, 26.42], [-6.9, 2.94, 28.28], [-9.18, 1.54, 28.96], [-4.61, 6.11, 8.63], [-2.31, 4.78, 7.83], [-2.3, 3.36, 10.27], [-4.61, 1.7, 10.38], [-4.61, 0.0, 12.66], [-2.3, 4.91, 12.66], [-2.3, 3.28, 14.96], [-4.61, 1.65, 14.96], [-4.61, 0.0, 17.26], [-2.3, 4.91, 17.26], [-2.3, 3.28, 19.57], [-4.61, 1.65, 19.57], [-4.61, 0.0, 21.87], [-2.3, 4.91, 21.87], [-2.3, 3.28, 24.18], [-4.61, 1.65, 24.18], [-4.61, 0.14, 26.63], [-2.31, 5.0, 26.41], [-2.31, 2.95, 28.27], [-4.6, 1.56, 29.0], [-0.0, 6.11, 8.63], [-11.52, 4.78, 7.83], [-11.52, 3.36, 10.27], [-13.82, 1.7, 10.38], [0.0, 0.0, 12.66], [-11.52, 4.91, 12.66], [-11.52, 3.28, 14.96], [0.0, 1.65, 14.96], [0.0, 0.0, 17.26], [-11.52, 4.91, 17.26], [-11.52, 3.28, 19.57], [0.0, 1.65, 19.57], [0.0, 0.0, 21.87], [-11.52, 4.91, 21.87], [-11.52, 3.28, 24.18], [0.0, 1.65, 24.18], [-13.8, 0.11, 26.6], [-11.52, 4.94, 26.46], [-11.52, 2.9, 28.37], [-0.03, 1.55, 28.96], [-9.74, 4.09, 52.65], [-8.01, 5.23, 51.21], [-8.01, 3.08, 49.77], [-9.74, 4.21, 46.75], [-8.01, 5.34, 45.31], [-8.01, 3.19, 43.87], [-9.74, 4.21, 40.82], [-8.01, 5.34, 39.38], [-8.01, 3.19, 37.94], [-9.73, 4.31, 34.94], [-8.01, 5.45, 33.5], [-8.01, 3.3, 32.05], [-13.19, 4.09, 52.65], [-11.47, 5.23, 51.21], [-11.47, 3.08, 49.77], [-13.19, 4.21, 46.75], [-11.46, 5.34, 45.31], [-11.46, 3.19, 43.87], [-13.19, 4.21, 40.82], [-11.46, 5.34, 39.38], [-11.46, 3.19, 37.94], [-13.2, 4.31, 34.94], [-11.47, 5.44, 33.52], [-11.47, 3.3, 32.04], [-11.46, 0.81, 52.65], [-9.74, 1.96, 51.21], [-9.74, 6.36, 49.77], [-11.46, 0.93, 46.75], [-9.74, 2.06, 45.31], [-9.74, 6.47, 43.87], [-11.46, 0.93, 40.82], [-9.74, 2.06, 39.38], [-9.74, 6.47, 37.94], [-11.47, 1.04, 34.94], [-9.74, 2.17, 33.51], [-9.75, 0.02, 32.09], [-2.82, 4.09, 52.65], [-1.1, 5.23, 51.21], [-1.1, 3.08, 49.77], [-2.82, 4.21, 46.75], [-1.09, 5.34, 45.31], [-1.09, 3.19, 43.87], [-2.82, 4.21, 40.82], [-1.09, 5.34, 39.38], [-1.09, 3.19, 37.94], [-2.83, 4.32, 34.93], [-1.1, 5.45, 33.5], [-1.1, 3.3, 32.06], [-1.09, 0.81, 52.65], [-13.2, 1.96, 51.21], [-13.2, 6.36, 49.77], [-1.09, 0.93, 46.75], [-13.19, 2.06, 45.31], [-13.19, 6.47, 43.87], [-1.09, 0.93, 40.82], [-13.19, 2.06, 39.38], [-13.19, 6.47, 37.94], [-1.1, 1.04, 34.94], [-13.2, 2.17, 33.51], [-13.19, 0.02, 32.09], [-6.28, 4.09, 52.65], [-4.56, 5.23, 51.21], [-4.55, 3.08, 49.77], [-6.28, 4.21, 46.75], [-4.55, 5.34, 45.31], [-4.55, 3.19, 43.87], [-6.28, 4.21, 40.82], [-4.55, 5.34, 39.38], [-4.55, 3.19, 37.94], [-6.28, 4.32, 34.93], [-4.56, 5.46, 33.5], [-4.55, 3.31, 32.07], [-4.55, 0.81, 52.65], [-2.83, 1.96, 51.21], [-2.83, 6.36, 49.77], [-4.55, 0.93, 46.75], [-2.82, 2.06, 45.31], [-2.82, 6.47, 43.87], [-4.55, 0.93, 40.82], [-2.82, 2.06, 39.38], [-2.82, 6.47, 37.94], [-4.55, 1.04, 34.94], [-2.82, 2.17, 33.51], [-2.82, 0.03, 32.05], [-8.01, 0.81, 52.65], [-6.28, 1.96, 51.21], [-6.28, 6.36, 49.77], [-8.01, 0.93, 46.75], [-6.28, 2.06, 45.31], [-6.28, 6.47, 43.87], [-8.01, 0.93, 40.82], [-6.28, 2.06, 39.38], [-6.28, 6.47, 37.94], [-8.01, 1.04, 34.94], [-6.28, 2.17, 33.51], [-6.29, 0.03, 32.05]], "relaxed_positions_A": [[-9.22, 6.11, 8.63], [-6.92, 4.78, 7.83], [-6.91, 3.36, 10.27], [-9.22, 1.7, 10.38], [-9.22, 0.0, 12.66], [-6.91, 4.91, 12.66], [-6.91, 3.28, 14.96], [-9.22, 1.65, 14.96], [-9.22, 0.0, 17.26], [-6.91, 4.91, 17.26], [-6.91, 3.28, 19.57], [-9.22, 1.65, 19.57], [-9.22, 0.0, 21.87], [-6.91, 4.91, 21.87], [-6.91, 3.28, 24.18], [-9.22, 1.65, 24.18], [-9.24, 0.11, 26.58], [-6.91, 4.99, 26.42], [-6.89, 2.89, 28.21], [-9.19, 1.54, 28.95], [-4.61, 6.11, 8.63], [-2.31, 4.78, 7.83], [-2.3, 3.36, 10.27], [-4.61, 1.7, 10.38], [-4.61, 0.0, 12.66], [-2.3, 4.91, 12.66], [-2.3, 3.28, 14.96], [-4.61, 1.65, 14.96], [-4.61, 0.0, 17.26], [-2.3, 4.91, 17.26], [-2.3, 3.28, 19.57], [-4.61, 1.65, 19.57], [-4.61, 0.0, 21.87], [-2.3, 4.91, 21.87], [-2.3, 3.28, 24.18], [-4.61, 1.65, 24.18], [-4.61, 0.12, 26.59], [-2.3, 4.99, 26.42], [-2.32, 2.89, 28.2], [-4.6, 1.53, 28.99], [-0.0, 6.11, 8.63], [-11.52, 4.78, 7.83], [-11.52, 3.36, 10.27], [-13.82, 1.7, 10.38], [0.0, 0.0, 12.66], [-11.52, 4.91, 12.66], [-11.52, 3.28, 14.96], [0.0, 1.65, 14.96], [0.0, 0.0, 17.26], [-11.52, 4.91, 17.26], [-11.52, 3.28, 19.57], [0.0, 1.65, 19.57], [0.0, 0.0, 21.87], [-11.52, 4.91, 21.87], [-11.52, 3.28, 24.18], [0.0, 1.65, 24.18], [-13.81, 0.11, 26.58], [-11.52, 4.96, 26.45], [-11.52, 2.88, 28.29], [-0.03, 1.54, 28.96], [-9.74, 4.07, 52.67], [-8.01, 5.21, 51.23], [-8.01, 3.06, 49.79], [-9.74, 4.19, 46.77], [-8.01, 5.32, 45.33], [-8.01, 3.17, 43.89], [-9.74, 4.19, 40.85], [-8.01, 5.32, 39.41], [-8.01, 3.17, 37.97], [-9.73, 4.3, 34.97], [-8.01, 5.45, 33.53], [-8.01, 3.3, 32.08], [-13.19, 4.07, 52.67], [-11.47, 5.21, 51.23], [-11.47, 3.06, 49.79], [-13.2, 4.19, 46.77], [-11.47, 5.32, 45.33], [-11.47, 3.17, 43.89], [-13.2, 4.19, 40.85], [-11.47, 5.32, 39.41], [-11.47, 3.17, 37.97], [-13.2, 4.3, 34.97], [-11.46, 5.44, 33.54], [-11.47, 3.3, 32.07], [-11.47, 0.8, 52.67], [-9.74, 1.94, 51.23], [-9.74, 6.34, 49.79], [-11.47, 0.91, 46.77], [-9.74, 2.04, 45.33], [-9.74, 6.45, 43.89], [-11.47, 0.91, 40.85], [-9.74, 2.04, 39.41], [-9.74, 6.45, 37.97], [-11.47, 1.04, 34.97], [-9.74, 2.17, 33.53], [-9.74, 0.01, 32.1], [-2.82, 4.07, 52.67], [-1.1, 5.21, 51.23], [-1.1, 3.06, 49.79], [-2.82, 4.19, 46.77], [-1.1, 5.32, 45.33], [-1.1, 3.17, 43.89], [-2.82, 4.19, 40.85], [-1.1, 5.32, 39.41], [-1.1, 3.17, 37.97], [-2.83, 4.33, 34.97], [-1.09, 5.45, 33.53], [-1.1, 3.31, 32.08], [-1.1, 0.8, 52.67], [-13.2, 1.94, 51.23], [-13.2, 6.34, 49.79], [-1.1, 0.91, 46.77], [-13.19, 2.04, 45.33], [-13.19, 6.45, 43.89], [-1.1, 0.91, 40.85], [-13.19, 2.04, 39.41], [-13.19, 6.45, 37.97], [-1.1, 1.05, 34.97], [-13.2, 2.17, 33.53], [-13.19, 0.01, 32.1], [-6.28, 4.07, 52.67], [-4.56, 5.21, 51.23], [-4.56, 3.06, 49.79], [-6.28, 4.19, 46.77], [-4.55, 5.32, 45.33], [-4.55, 3.17, 43.89], [-6.28, 4.19, 40.85], [-4.55, 5.32, 39.41], [-4.55, 3.17, 37.97], [-6.28, 4.32, 34.97], [-4.55, 5.46, 33.52], [-4.55, 3.31, 32.08], [-4.55, 0.8, 52.67], [-2.83, 1.94, 51.23], [-2.83, 6.34, 49.79], [-4.55, 0.91, 46.77], [-2.82, 2.04, 45.33], [-2.82, 6.45, 43.89], [-4.55, 0.91, 40.85], [-2.82, 2.04, 39.41], [-2.82, 6.45, 37.97], [-4.55, 1.05, 34.97], [-2.82, 2.18, 33.53], [-2.82, 0.03, 32.08], [-8.01, 0.8, 52.67], [-6.29, 1.94, 51.23], [-6.28, 6.34, 49.79], [-8.01, 0.91, 46.77], [-6.28, 2.04, 45.33], [-6.28, 6.45, 43.89], [-8.01, 0.91, 40.85], [-6.28, 2.04, 39.41], [-6.28, 6.45, 37.97], [-8.0, 1.04, 34.97], [-6.28, 2.18, 33.53], [-6.28, 0.03, 32.08]], "largest_force_eV_per_A": 0.028}, "run_times": ["structure search with the learned potential PET-MAD and D3 (156 atoms): 135 s on 16 vCPUs (Intel Xeon).", "r²SCAN+rVV10 potentials and edges of a bulk crystal in our DFT code, 2 runs (3 to 4 atoms): 4 to 5 s each on 16 vCPUs (AMD EPYC).", "HSE06 band edges of a bulk crystal in our DFT code, 2 runs (3 to 4 atoms): 8 s each on 16 vCPUs (AMD EPYC).", "r²SCAN+rVV10 relaxation of a slab in our DFT code, 5 runs (60 to 156 atoms): 99 to 897 s each on 16 vCPUs (AMD EPYC, Intel Xeon).", "r²SCAN+rVV10 single point of a slab in our DFT code, 5 runs (60 to 156 atoms): 53 to 532 s each on 16 vCPUs (AMD EPYC)."]}